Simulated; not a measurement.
{"series": "Adsorption of AlCl3 on bare TiO₂ and SrTiO₃", "what_changes": "the form and face", "about": "These values are gathered from the members' own records, and the series may have further members that aren't given here. A pair of members is compared in the methods that have both. The methods disagree on it if two put it in opposite orders, each by more than any stated margin, and it's otherwise too close to tell if one is within that margin. Signs are counted likewise. A percentage is null where the mean size is within the margin. Agreement between methods doesn't show that they're right.", "quantities": [{"quantity": "adsorption energy, in eV", "methods_and_checks": ["Plane-wave PAW DFT, with one adsorbate in a periodic slab's cell. A learned potential proposed the poses, r²SCAN+rVV10 relaxed the best, and the other functionals took its lowest structure, which they relaxed again on metals and left as it was elsewhere, so another form may be lower in them. Each value is for the lowest structure found in which the adsorbate stays whole, counted from the clean slab and the free adsorbate, and is negative for binding. A member that reacted in every start, or in effect in its lowest structure, is missing. Reactions weren't searched for and no barrier was calculated, so a member with no remark on a lower product may be only metastable too. Members can also differ in their cell, as each one's coverage shows, and unlike surfaces in their slab's thickness and in how fully they're ended."], "members": [{"member": "bare rutile TiO₂(110)", "note": "0.9 per nm²; Cl bonded to the surface's Ti at 2.42 Å; counted from the monomer, though its vapour can be largely dimers; its class is unchecked against measurements", "r²SCAN+rVV10": -2.61, "rev-vdW-DF2": -2.24, "RPBE-D3": -2.0, "HSE06-D3": -2.83, "ωB97M-V": -2.62}, {"member": "bare anatase TiO₂(101)", "note": "0.9 per nm²; Al bonded to the surface's O at 1.77 Å; counted from the monomer, though its vapour can be largely dimers; its class is unchecked against measurements", "r²SCAN+rVV10": -2.72, "rev-vdW-DF2": -2.36, "RPBE-D3": -2.27, "HSE06-D3": -2.86, "ωB97M-V": -2.73}, {"member": "bare anatase TiO₂(001)", "note": "0.8 per nm²; Cl bonded to the surface's Ti at 2.34 Å, with 2 Al–Cl bonds much stretched, with 2 Ti–O bonds of the slab opened; counted from a metastable form of the clean slab; counted from the monomer, though its vapour can be largely dimers; its class is unchecked against measurements; its own record has a doubt", "r²SCAN+rVV10": -4.49, "rev-vdW-DF2": -3.96, "RPBE-D3": -3.7, "HSE06-D3": -4.83, "ωB97M-V": -4.44}, {"member": "bare tetragonal SrTiO₃(001), TiO₂-ended", "note": "0.8 per nm²; Cl bonded to the surface's Ti at 2.36 Å, with 2 Al–Cl bonds much stretched; counted from the monomer, though its vapour can be largely dimers; its class is unchecked against measurements; its own record has a doubt", "r²SCAN+rVV10": -4.03, "rev-vdW-DF2": -3.55, "RPBE-D3": -3.31, "HSE06-D3": -4.42, "ωB97M-V": -4.16}, {"member": "bare tetragonal SrTiO₃(001), SrO-ended", "note": "0.8 per nm²; Al bonded to the surface's O at 1.71 Å; counted from the monomer, though its vapour can be largely dimers; its class is unchecked against measurements", "r²SCAN+rVV10": -4.5, "rev-vdW-DF2": -4.1, "RPBE-D3": -4.17, "HSE06-D3": -4.82, "ωB97M-V": -4.59}], "agreement": {"margin": 0.05, "all methods": {"on_each_member's_sign": {"agree": 5, "disagree": 0}, "on_each_pair's_order": {"agree": 8, "disagree": 0, "too_close_to_tell": 2}}, "rev-vdW-DF2 against r²SCAN+rVV10": {"on_each_member's_sign": {"agree": 5, "disagree": 0}, "on_each_pair's_order": {"agree": 9, "disagree": 0, "too_close_to_tell": 1}, "mean_difference": 0.428, "mean_absolute_difference_as_percent_of_the_mean_size": 11.7, "mean_absolute_difference_in_changes_between_members_as_percent_of_their_mean_size": 8.1}, "RPBE-D3 against r²SCAN+rVV10": {"on_each_member's_sign": {"agree": 5, "disagree": 0}, "on_each_pair's_order": {"agree": 9, "disagree": 0, "too_close_to_tell": 1}, "mean_difference": 0.58, "mean_absolute_difference_as_percent_of_the_mean_size": 15.8, "mean_absolute_difference_in_changes_between_members_as_percent_of_their_mean_size": 21.4}, "HSE06-D3 against r²SCAN+rVV10": {"on_each_member's_sign": {"agree": 5, "disagree": 0}, "on_each_pair's_order": {"agree": 8, "disagree": 0, "too_close_to_tell": 2}, "mean_difference": -0.282, "mean_absolute_difference_as_percent_of_the_mean_size": 7.7, "mean_absolute_difference_in_changes_between_members_as_percent_of_their_mean_size": 11.2}, "ωB97M-V against r²SCAN+rVV10": {"on_each_member's_sign": {"agree": 5, "disagree": 0}, "on_each_pair's_order": {"agree": 9, "disagree": 0, "too_close_to_tell": 1}, "mean_difference": -0.038, "mean_absolute_difference_as_percent_of_the_mean_size": 1.6, "mean_absolute_difference_in_changes_between_members_as_percent_of_their_mean_size": 7.9}}}]}